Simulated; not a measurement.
{"property": "structure and energy of a dislocation's core", "host": "ZnS", "host_structure": "zinc-blende", "dislocation": "perfect 60° dislocation", "burgers_vector": "1/2⟨110⟩, 3.81 Å long", "line": "⟨110⟩", "glide_plane": "{111}", "form": "Zn core: a bonding that the learned potential proposed, split or spread over 7 Å; S core: a bonding that the learned potential proposed, split or spread over 9 Å", "series": "The perfect 60° dislocation by host and by form, and the dislocations of ZnS.", "cell": "A periodic cell of 288 atoms, 7.6 Å long along the line, has two straight dislocations of opposite sign. Each lies 18 Å from the nearest other, and the cell was strained to cancel its mean stress, except along the line. They were begun undissociated, and the cell is too small for widely split partials. The two cores are chemically unlike, and can carry opposite charges, which shifts each one's electrostatic potential.", "method": "Plane-wave PAW DFT, at 0 K, with no vibrations or spin–orbit coupling. Every run has a cutoff of 330 eV (the middle of its fade, and below the program's default for many elements) and Gaussian smearing of 0.01 eV. r²SCAN relaxed the structures, at its own lattice. The values in HSE06 and a dielectric-dependent r²SCAN hybrid (18.4% exact exchange, which is 1/ε∞ in r²SCAN) are single points on those. Each supercell's energy follows the DFT code's search for lower electronic states, magnetic ones included. Forces are under 0.005 eV/Å on a 1×1×2 k-mesh that is shifted by a quarter step. The final energies and bands are on Γ-centred meshes, of 1×1×6 in r²SCAN, and 1×1×4 in HSE06 and the dielectric-dependent r²SCAN hybrid.", "search": "Classical potentials, fitted to other crystals of this sort or to this one, relaxed 9527 starts from elasticity, some after heating. DFT relaxed 4 of their low or well-known forms. The learned potential PET-MAD then relaxed 480 random leaps from the lowest, and DFT relaxed 5 of its other forms. Any that then split widely, glided or reacted with its partner is left out, though it may be lower. Only neutral, stoichiometric cells of this period were tried.", "definition": "Energies are for each Å of one dislocation, as the mean of the two. The excess is over the same atoms in the perfect crystal, and depends on this cell. The core's energy is that less the array's anisotropic elastic energy, such that a lone dipole of width d along x has 2 E_core + 2 K ln(d/b). So it depends on the choice of b as the core's radius. The excess volume is the cell's over the crystal's for the same atoms, at the crystal's length along the line. Forms are compared by the core's energy, with r²SCAN's elastic energies in every method.", "known_errors": "This kind of calculation missed its check against measurements. Only 4 of 11 HSE06 level depths were within a factor of 1.5 (median error 61%), and those of partials in CdTe, ZnSe and GaN, which charge each other in these cells, were 680–850% too deep. r²SCAN matched 9 of 11 imaged forms, no better than guessing, missing AlN's edge and GaN's mixed core. Two spacings in CdTe were 1% and 11% too wide. Energies and bond lengths are unchecked. For the lowest forms of 12 partials and Lomer dislocations, a cell with 1.8 times the atoms changed the core's energy by 0.005 eV/Å (2%) on average, and the array's HSE06 gap by 0.05 eV (5%). Split and metallic cores can change several times as much. In 19 random cases, twice as many leaps from another seed found a lower form twice, by up to 0.015 eV/Å (4%), and once missed the first search's, by 0.07 eV/Å (12%). In 58 tests of r²SCAN, PBEsol and RPBE on small cells, these settings gave forces within 0.5% of those at 600 eV with the default cores.", "doubts": ["Some of these results are doubtful; see the notes after them."], "excess_energy_eV_per_ang": {"r²SCAN": 0.953, "HSE06": 0.944, "dielectric-dependent r²SCAN hybrid": 0.982}, "in_r²SCAN": {"core_energy_eV_per_ang": 0.469, "elastic_energy_eV_per_ang": 0.484, "prefactor_K_eV_per_ang": 0.341, "excess_volume_ang3_per_ang": 1.5, "crystal": {"lattice_ang": {"a": 5.39}, "stiffness_GPa": {"C11": 107, "C12": 64, "C44": 50}}}, "forms": {"energy_over_r²SCAN's_lowest_form_eV_per_ang": {"Zn core: a bonding that the learned potential proposed, split or spread over 7 Å; S core: a bonding that the learned potential proposed, split or spread over 9 Å": {"r²SCAN": 0.0, "HSE06": 0.0, "dielectric-dependent r²SCAN hybrid": 0.0}, "Zn core: another bonding, which relaxed from the start 'glide set, with a 5/7 ring and its core atoms paired along the line'; S core: another bonding, which relaxed from the start 'glide set, with a 5/7 ring and its core atoms paired along the line', split or spread over 7 Å (rings as seen along the line)": {"r²SCAN": 0.04, "HSE06": 0.041, "dielectric-dependent r²SCAN hybrid": 0.042}}, "caution": "Some of these results are doubtful; see the notes after them.", "starts_that_gave_no_form_of_their_own": {"shuffle set, with a fivefold column": "The two dislocations glided towards each other.", "shuffle set, reconstructed": "The two dislocations glided towards each other."}, "notes_on_the_results": {"caution": ["The forms' two cores ended from 18 to 21 Å apart along x. The elastic term makes up for that only roughly: one 60° core of Si differed by 0.06 eV/Å (18%) between 17 and 21 Å."]}}, "Kohn_Sham_levels": {"about": "In eV above the perfect crystal's valence edge, as the potential at the atoms farthest from the cores places it, and at the mesh's k-points. They include the shifts from the array's strain. Where has_gap is false, bands overlap or are partly filled. bands has up to four filled and four empty ones that reach into the gap (in a magnetic cell each is one spin's), each as its lowest and highest level, its filling, and at its end nearest mid-gap its shares within 2.3 bonds of the Zn core and the S core (where an even spread gives 0.12).", "r²SCAN": {"crystal's_gap": 2.71, "highest_filled_level": 0.96, "lowest_empty_level": 2.48, "has_gap": true}, "HSE06": {"crystal's_gap": 3.38, "highest_filled_level": 1.01, "lowest_empty_level": 3.14, "has_gap": true, "bands": [[0.04, 0.18, 1.0, 0.01, 0.43], [0.13, 0.26, 1.0, 0.01, 0.49], [0.27, 0.36, 1.0, 0.0, 0.64], [0.91, 1.01, 1.0, 0.0, 0.89], [3.14, 3.6, 0.0, 0.38, 0.04]]}, "dielectric-dependent r²SCAN hybrid": {"crystal's_gap": 3.95, "highest_filled_level": 1.03, "lowest_empty_level": 3.68, "has_gap": true}}, "notes_on_the_results": {"doubts": ["A core is split or spread over 9 Å, so its parts lie nearer to the other dislocation than its middle does, and its energy depends on this cell more than a compact one's."]}, "run_times": ["r²SCAN relaxations of a clean dipole's atoms and cell, in the DFT code, 10 runs (288 atoms): 497 to 5,755 s each on 16 vCPUs (AMD EPYC).", "r²SCAN single point of a clean dipole, with a search for lower electronic states, in the DFT code (288 atoms): 19 s on one H200.", "HSE06 single point of a clean dipole, with a search for lower electronic states, in the DFT code (288 atoms): 45 s on one H200.", "dielectric-dependent r²SCAN hybrid single point of a clean dipole, with a search for lower electronic states, in the DFT code (288 atoms): 59 s on one H200.", "a search for other forms of the cores, with the learned potential PET-MAD, 3 runs (288 atoms): 345 to 910 s each on 16 vCPUs (AMD EPYC, Intel Xeon).", "r²SCAN single point of the perfect supercell, with a search for lower electronic states, in the DFT code (288 atoms): 19 s on one H100.", "HSE06 single point of the perfect supercell, with a search for lower electronic states, in the DFT code (288 atoms): 36 s on one H200.", "dielectric-dependent r²SCAN hybrid single point of the perfect supercell, with a search for lower electronic states, in the DFT code (288 atoms): 47 s on one H200."]}